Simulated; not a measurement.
{"formula": "LaNiAl9", "space_group": "P6_3/mmc", "property": "orbital make-up of the electronic states", "method": {"name": "r²SCAN, with Löwdin's projections of the states", "program": "our DFT code", "known_error": "In our tests on 61 crystals, our DFT code and VASP agreed within 0.05 eV on a centre and 1 point on a share nine times in ten, but another choice of orbitals often changes a share by 10 to 60% of itself, and typically moves a centre by 0.1 eV, or by 0.3 for an early metal's d and 0.7 for a metal's p."}, "notes": ["Our DFT code projects the states on free atoms' orbitals, made orthogonal by Löwdin's method, and our own script averages over energy, so counts and shares are approximate.", "A shell's centre is the mean energy of the middle 80% of its filled states, over all its element's atoms, and its marks are the means around their 10% and 90% points. Its count includes its share of the bonds, so a formally empty shell has one too.", "Energies are from the Fermi level, and states are counted down to −12 eV, or −17 for La 5d and Al 3p. A shell may have gaps between its marks, so its centre is a mean and needn't be a level. Weight in a distant band can pull a mark far out, and the centre too.", "Densities of states are of both spins, and are converged to about 5%, except beside narrow peaks and in dips. Those at the Fermi level are averaged over about 0.1 eV, so beside a steep edge they take in its tail.", "The rest of the states lies in shells that aren't named, such as most elements' outer s, or in no orbital, as between the atoms. Most metals' empty p shells aren't projected on, so their neighbours' counts and shares take in part of that weight.", "The d shell of La is wide enough to take in part of the neighbours' states, so its weight in the filled states and at the Fermi level can be too high.", "The f shell of La is empty in the free atom, so its count is mixed in from other states, and its weight in the filled states and at the Fermi level depends much on the projection."], "structure": {"cell": {"a": 7.457, "c": 8.041}, "sites": [["La", "2b", 0, 0, 0.25], ["Ni", "2c", "1/3", "2/3", 0.25], ["Al", "6h", 0.5246, 0.0492, 0.25], ["Al", "12k", 0.2093, 0.4186, 0.0159]], "relaxed_in": "r²SCAN", "starting_structure": "a guess, made by putting other elements into another crystal's structure, and relaxing or resizing it with learned potentials"}, "values": {"filled_shells": {"La 5d": {"electrons_per_atom": 2.2, "centre_eV": -2.63, "lower_mark_eV": -6.1, "upper_mark_eV": -0.3}, "La 4f": {"electrons_per_atom": 0.2, "centre_eV": -1.29, "lower_mark_eV": -3.7, "upper_mark_eV": -0.2}, "Ni 3d": {"electrons_per_atom": 8.9, "centre_eV": -3.06, "lower_mark_eV": -4.3, "upper_mark_eV": -1.8}, "Al 3p": {"electrons_per_atom": 2.1, "centre_eV": -3.98, "lower_mark_eV": -8.3, "upper_mark_eV": -0.9}}, "states_at_the_fermi_level_per_eV_per_atom": 0.41, "mean_states_per_eV_per_atom_in_ranges_from_the_fermi_level": {"−1.5 to 0 eV": 0.35, "−0.3 to 0 eV": 0.39, "0 to 0.3 eV": 0.42, "0 to 1.5 eV": 0.47}, "shares_at_the_fermi_level_percent": {"Al 3p": 46, "La 5d": 21, "Ni 3d": 7, "La 4f": 3, "the rest": 23}, "states_at_the_fermi_level_per_eV_per_atom_of_its_element": {"La 5d": 0.97, "La 4f": 0.14, "Ni 3d": 0.31, "Al 3p": 0.23}}, "ground_state": {"method": "r²SCAN", "program": "our DFT code", "energy_above_hull_meV_per_atom": 17, "magnetic_order": "none"}, "notes_on_the_results": {"notes": ["Within 1.5 eV of the Fermi level the density of states, per eV and atom and averaged over about 0.1 eV, is highest (0.61) at +0.55 eV. Within 1.5 eV of the Fermi level it is lowest (0.29) at −0.80 eV."]}, "run_times": {"this_property": ["Our DFT code, r²SCAN single point with density of states (22 atoms, 180 k-points, 800-point k-mesh for the density of states): 21 s on 16 vCPUs (AMD EPYC)."]}}